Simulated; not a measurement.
{"series": "Thermal ALD on NiSi(010) with Si3H8", "what_changes": "the metal's precursor", "about": "These values are gathered from the members' own records, and the series may have further members that aren't given here. A pair of members is compared in the methods that have both. The methods disagree on it if two put it in opposite orders, each by more than any stated margin, and it's otherwise too close to tell if one is within that margin. Signs are counted likewise. A percentage is null where the mean size is within the margin. Agreement between methods doesn't show that they're right.", "quantities": [{"quantity": "the lowest temperature at which the film grows, limited or not, in K", "methods_and_checks": ["Our own mean-field simulations of thermal ALD on one face of the film, every 25 °C from 50 to 650 °C, with rate constants from plane-wave DFT: rev-vdW-DF2's structures and vibrations, and each functional's single points. The model has only the film's own surface and buries free carbon only where a quantity says so, so it can miss the decomposition that ends a real window. It assumes that by-products never return, so that an uphill cycle can run, that a dose of Si or B limits itself, and that just one layer of a compound film can react in a cycle, and mixes freely. It also assumes that H and a co-reactant's own species don't crowd the precursor's, though in DFT's layers they do. Many windows rest on that, so a note gives rev-vdW-DF2's value with shared crowding where it differs. Each cycle has its own list of steps, whose choice can change a carbon-bearing precursor's growth hundreds of times, and decide whether there is any. A full layer can jam, since a step's products need their whole size in it, which can give a false lack of growth. Growth can be very sensitive to those sizes: making one residue 7% smaller cut one cycle's a hundredfold, and giving fragments that differ only in H their own sizes, in place of one, moved some onsets by over 200 K, in several functionals alike. Growth counts as the film's where it's near its composition, the precursor doesn't go on depositing with its residues, and no one foreign solid stays favoured, with over one atom a nm² of its foreign elements on the face, through all the doses (in unlimited growth, the precursor's) of the last cycle, or of most of the last ones where they swing. One usually is after some dose, so a real film may be impure. Growth doesn't count as self-limited where a longer dose of the precursor, or of a co-reactant with Al or Zn, was found to raise the deposit steeply, to several layers. All four functionals put every checked deposition from a halide, a carbonyl or RuO4 too far uphill, by about half of its enthalpy's mean size, so a lack of growth, or etching, may be false even where they agree. This model missed our pass mark against published processes (70% of each outcome right, and temperatures within 50 K, better than guessing their median and 75% in order). So did an earlier version, whose cases guided its changes. It ran at its own doses, on flat faces, and is fitted to no case, but wasn't built blind to any. Growth counted, self-limited or not, at any temperature that the paper tried, unless one foreign solid stayed favoured. The figures are rev-vdW-DF2's. Its new cases are too few for a pass. Of 6 processes that grew the metal, it grew it in 3, but all of those are just old cases with one more dose. In 6 that grew an oxide or a nitride, it grew no metal, but nothing else either. For 7 precursors, its temperatures of decomposition were a mean 219 K from the published ones (42% of the absolute temperature; +162 K with its sign), or 120 K (23%; +40 K) if their carbon can become graphite, against 85 K for guessing their median. Many of the published ones are only upper bounds, and one is disputed. On the old cases, which are no test of the changes, it grew the metal in 19 of the 24 that did (RPBE in 4, and rev-vdW-DF2 in 2 if every adsorbate crowds every other), and wrongly in 3 of the 11 that didn't. It was off by 78 K (16%; +58 K) in 18 lowest reported temperatures of growth, against 47 K for guessing, and by 267 K (50%; +255 K) in 8 of decomposition, or 126 K (24%; +37 K) with graphite, against 86 K. Temperatures outside 50 to 650 °C count as those ends, and without graphite 9 of the 15 precursors didn't decompose below 650 °C. Most of the processes that grew the metal burn the ligands of Ru, Rh or Ir, and none confirms the model's growth from a chloride, or of a silicide or an aluminide. The model also missed our pass mark on published processes for Co, Cu, Ni, Pt, W and four nitrides, with no silicide or aluminide among them. They were listed beforehand, but the model was then changed after runs on closely related cycles, and a few weren't calculated. In rev-vdW-DF2 it grew the metal in 13 of 15 that did (7 if every adsorbate crowds every other, and 4 in RPBE), though two of those were only a Cu precursor's own decomposition. The count stayed at 13 until more of nitrogen's steps were added, which made it 14, but that came after these results had been seen, so the gain is no test. It grew the metal in just 2 of 12 more that had been set aside as poorer tests. It grew a conducting nitride in 2 of 10 that did, and only from 450 °C. Of 28 that gave an oxide, another nitride or nothing, it wrongly grew the conductor in 11 (4 with that crowding), and nothing in 14. With O₂ or O₃ as the only co-reactant, all 12 processes of Co, Cu, Ni and W really gave oxides, but it gave the metal in 7. It was off by a mean 122 K (23% of the absolute temperature; +89 K with its sign) in 11 lowest reported temperatures of growth, most of all on the nitrides, against 79 K for guessing their median. In 11 temperatures of decomposition, many only bounds and none on Cu or Ni, it was off by 264 K (51%; +264 K), or 135 K (26%; +84 K) with graphite, against 66 K. Those figures count as 650 °C the 2 that didn't grow below that, and the 7 that didn't decompose (1 with graphite)."]}, {"quantity": "the lowest temperature at which the precursor by itself goes on depositing its metal, or a carbide, nitride, oxide or phosphide of it, in K", "methods_and_checks": ["Our own mean-field simulations of thermal ALD on one face of the film, every 25 °C from 50 to 650 °C, with rate constants from plane-wave DFT: rev-vdW-DF2's structures and vibrations, and each functional's single points. The model has only the film's own surface and buries free carbon only where a quantity says so, so it can miss the decomposition that ends a real window. It assumes that by-products never return, so that an uphill cycle can run, that a dose of Si or B limits itself, and that just one layer of a compound film can react in a cycle, and mixes freely. It also assumes that H and a co-reactant's own species don't crowd the precursor's, though in DFT's layers they do. Many windows rest on that, so a note gives rev-vdW-DF2's value with shared crowding where it differs. Each cycle has its own list of steps, whose choice can change a carbon-bearing precursor's growth hundreds of times, and decide whether there is any. A full layer can jam, since a step's products need their whole size in it, which can give a false lack of growth. Growth can be very sensitive to those sizes: making one residue 7% smaller cut one cycle's a hundredfold, and giving fragments that differ only in H their own sizes, in place of one, moved some onsets by over 200 K, in several functionals alike. Growth counts as the film's where it's near its composition, the precursor doesn't go on depositing with its residues, and no one foreign solid stays favoured, with over one atom a nm² of its foreign elements on the face, through all the doses (in unlimited growth, the precursor's) of the last cycle, or of most of the last ones where they swing. One usually is after some dose, so a real film may be impure. Growth doesn't count as self-limited where a longer dose of the precursor, or of a co-reactant with Al or Zn, was found to raise the deposit steeply, to several layers. All four functionals put every checked deposition from a halide, a carbonyl or RuO4 too far uphill, by about half of its enthalpy's mean size, so a lack of growth, or etching, may be false even where they agree. This model missed our pass mark against published processes (70% of each outcome right, and temperatures within 50 K, better than guessing their median and 75% in order). So did an earlier version, whose cases guided its changes. It ran at its own doses, on flat faces, and is fitted to no case, but wasn't built blind to any. Growth counted, self-limited or not, at any temperature that the paper tried, unless one foreign solid stayed favoured. The figures are rev-vdW-DF2's. Its new cases are too few for a pass. Of 6 processes that grew the metal, it grew it in 3, but all of those are just old cases with one more dose. In 6 that grew an oxide or a nitride, it grew no metal, but nothing else either. For 7 precursors, its temperatures of decomposition were a mean 219 K from the published ones (42% of the absolute temperature; +162 K with its sign), or 120 K (23%; +40 K) if their carbon can become graphite, against 85 K for guessing their median. Many of the published ones are only upper bounds, and one is disputed. On the old cases, which are no test of the changes, it grew the metal in 19 of the 24 that did (RPBE in 4, and rev-vdW-DF2 in 2 if every adsorbate crowds every other), and wrongly in 3 of the 11 that didn't. It was off by 78 K (16%; +58 K) in 18 lowest reported temperatures of growth, against 47 K for guessing, and by 267 K (50%; +255 K) in 8 of decomposition, or 126 K (24%; +37 K) with graphite, against 86 K. Temperatures outside 50 to 650 °C count as those ends, and without graphite 9 of the 15 precursors didn't decompose below 650 °C. Most of the processes that grew the metal burn the ligands of Ru, Rh or Ir, and none confirms the model's growth from a chloride, or of a silicide or an aluminide. The model also missed our pass mark on published processes for Co, Cu, Ni, Pt, W and four nitrides, with no silicide or aluminide among them. They were listed beforehand, but the model was then changed after runs on closely related cycles, and a few weren't calculated. In rev-vdW-DF2 it grew the metal in 13 of 15 that did (7 if every adsorbate crowds every other, and 4 in RPBE), though two of those were only a Cu precursor's own decomposition. The count stayed at 13 until more of nitrogen's steps were added, which made it 14, but that came after these results had been seen, so the gain is no test. It grew the metal in just 2 of 12 more that had been set aside as poorer tests. It grew a conducting nitride in 2 of 10 that did, and only from 450 °C. Of 28 that gave an oxide, another nitride or nothing, it wrongly grew the conductor in 11 (4 with that crowding), and nothing in 14. With O₂ or O₃ as the only co-reactant, all 12 processes of Co, Cu, Ni and W really gave oxides, but it gave the metal in 7. It was off by a mean 122 K (23% of the absolute temperature; +89 K with its sign) in 11 lowest reported temperatures of growth, most of all on the nitrides, against 79 K for guessing their median. In 11 temperatures of decomposition, many only bounds and none on Cu or Ni, it was off by 264 K (51%; +264 K), or 135 K (26%; +84 K) with graphite, against 66 K. Those figures count as 650 °C the 2 that didn't grow below that, and the 7 that didn't decompose (1 with graphite)."], "members": [{"member": "Ni(CH2CHCH2)2", "note": "Any metal from the precursor by itself grows at this compound face's rates, though it would soon cover the face, so such growth may be false. As the precursor lands, a ligand already lets go of much of its hold on the metal, so its binding includes that, and its first barriers aren't those of the whole molecule. Whether a search finds such a form is partly chance, and can make similar precursors' binding differ by over 2 eV. The precursor's carbon has no sink in the model's main runs, so any that stays shuts the face, and limits the growth by assumption. A lack of deposition by the precursor alone, or a window's upper end, is therefore no sign that it's stable. In the other limit, if its carbon can also become graphite with no barrier, which may be too easy, the precursor alone first goes on depositing at 150 °C in rev-vdW-DF2. Near or below the simulated amounts of Ni* and CH2CHCH2*, DFT's layers rebuild the face or react, so their saturation is unsure, and a real face may go on reacting.", "rev-vdW-DF2": 448.0}, {"member": "Ni(CH2CHCH2)Cp", "note": "With shared crowding, 598 K. Any metal from the precursor by itself grows at this compound face's rates, though it would soon cover the face, so such growth may be false. As the precursor lands, a ligand already lets go of much of its hold on the metal, so its binding includes that, and its first barriers aren't those of the whole molecule. Whether a search finds such a form is partly chance, and can make similar precursors' binding differ by over 2 eV. The precursor's carbon has no sink in the model's main runs, so any that stays shuts the face, and limits the growth by assumption. A lack of deposition by the precursor alone, or a window's upper end, is therefore no sign that it's stable. In the other limit, if its carbon can also become graphite with no barrier, which may be too easy, the precursor alone first goes on depositing at 175 °C in rev-vdW-DF2. Near or below the simulated amounts of Ni* and CH2CHCH2*, DFT's layers rebuild the face or react, so their saturation is unsure, and a real face may go on reacting.", "rev-vdW-DF2": 798.0, "r²SCAN+rVV10": 873.0, "optB88-vdW": 773.0, "RPBE": 548.0}, {"member": "Ni(CO)4", "note": "Perhaps lower in rev-vdW-DF2 and optB88-vdW. Any metal from the precursor by itself grows at this compound face's rates, though it would soon cover the face, so such growth may be false. The precursor's carbon has no sink in the model's main runs, so any that stays shuts the face, and limits the growth by assumption. A lack of deposition by the precursor alone, or a window's upper end, is therefore no sign that it's stable. In the other limit, if its carbon can also become graphite with no barrier, which may be too easy, the precursor alone first goes on depositing at 50 °C in rev-vdW-DF2. Near or below the simulated amounts of Ni* and O*, DFT's layers rebuild the face or react, so their saturation is unsure, and a real face may go on reacting.", "r²SCAN+rVV10": 348.0, "RPBE": 598.0}, {"member": "Ni(EtCp)2", "note": "No temperature can be given in r²SCAN+rVV10 and RPBE. With shared crowding, 448 K. Any metal from the precursor by itself grows at this compound face's rates, though it would soon cover the face, so such growth may be false. The precursor's carbon has no sink in the model's main runs, so any that stays shuts the face, and limits the growth by assumption. A lack of deposition by the precursor alone, or a window's upper end, is therefore no sign that it's stable. In the other limit, if its carbon can also become graphite with no barrier, which may be too easy, the precursor alone first goes on depositing at 400 °C in rev-vdW-DF2.", "rev-vdW-DF2": 723.0}, {"member": "Ni(Me-amd)2", "note": "Any metal from the precursor by itself grows at this compound face's rates, though it would soon cover the face, so such growth may be false. As the precursor lands, a ligand already lets go of much of its hold on the metal, so its binding includes that, and its first barriers aren't those of the whole molecule. Whether a search finds such a form is partly chance, and can make similar precursors' binding differ by over 2 eV. The precursor's carbon has no sink in the model's main runs, so any that stays shuts the face, and limits the growth by assumption. A lack of deposition by the precursor alone, or a window's upper end, is therefore no sign that it's stable. In the other limit, if its carbon can also become graphite with no barrier, which may be too easy, the precursor alone first goes on depositing at 175 °C in rev-vdW-DF2. Near or below the simulated amounts of Ni* and N*, DFT's layers rebuild the face or react, so their saturation is unsure, and a real face may go on reacting.", "rev-vdW-DF2": 448.0, "optB88-vdW": 448.0, "RPBE": 423.0}, {"member": "Ni(PF3)4", "note": "None up to 923 K in rev-vdW-DF2, r²SCAN+rVV10, optB88-vdW and RPBE. "}, {"member": "Ni(acac)2", "note": "No temperature can be given in rev-vdW-DF2, r²SCAN+rVV10, optB88-vdW and RPBE. As the precursor lands, a ligand already lets go of much of its hold on the metal, so its binding includes that, and its first barriers aren't those of the whole molecule. Whether a search finds such a form is partly chance, and can make similar precursors' binding differ by over 2 eV. The precursor's carbon has no sink in the model's main runs, so any that stays shuts the face, and limits the growth by assumption. A lack of deposition by the precursor alone, or a window's upper end, is therefore no sign that it's stable. In the other limit, if its carbon can also become graphite with no barrier, which may be too easy, the precursor alone still stops up to 650 °C in rev-vdW-DF2. Other residues, or fragments that don't reach bare C, can still shut the face, so that is no sign of stability either. Near or below the simulated amounts of O*, DFT's layers rebuild the face or react, so their saturation is unsure, and a real face may go on reacting."}, {"member": "Ni(dmap)2", "note": "Any metal from the precursor by itself grows at this compound face's rates, though it would soon cover the face, so such growth may be false. As the precursor lands, a ligand already lets go of much of its hold on the metal, so its binding includes that, and its first barriers aren't those of the whole molecule. Whether a search finds such a form is partly chance, and can make similar precursors' binding differ by over 2 eV. The precursor's carbon has no sink in the model's main runs, so any that stays shuts the face, and limits the growth by assumption. A lack of deposition by the precursor alone, or a window's upper end, is therefore no sign that it's stable. In the other limit, if its carbon can also become graphite with no barrier, which may be too easy, the precursor alone first goes on depositing at 200 °C in rev-vdW-DF2. Near or below the simulated amounts of Ni* and O*, DFT's layers rebuild the face or react, so their saturation is unsure, and a real face may go on reacting."}, {"member": "Ni(iPr-amd)2", "note": "No temperature can be given in optB88-vdW and RPBE. Any metal from the precursor by itself grows at this compound face's rates, though it would soon cover the face, so such growth may be false. As the precursor lands, a ligand already lets go of much of its hold on the metal, so its binding includes that, and its first barriers aren't those of the whole molecule. Whether a search finds such a form is partly chance, and can make similar precursors' binding differ by over 2 eV. The precursor's carbon has no sink in the model's main runs, so any that stays shuts the face, and limits the growth by assumption. A lack of deposition by the precursor alone, or a window's upper end, is therefore no sign that it's stable. In the other limit, if its carbon can also become graphite with no barrier, which may be too easy, the precursor alone still stops up to 650 °C in rev-vdW-DF2. Other residues, or fragments that don't reach bare C, can still shut the face, so that is no sign of stability either. Near or below the simulated amounts of N*, DFT's layers rebuild the face or react, so their saturation is unsure, and a real face may go on reacting.", "rev-vdW-DF2": 873.0, "r²SCAN+rVV10": 923.0}, {"member": "Ni(iPr-dad)2", "note": "With shared crowding, none. Any metal from the precursor by itself grows at this compound face's rates, though it would soon cover the face, so such growth may be false. The precursor's carbon has no sink in the model's main runs, so any that stays shuts the face, and limits the growth by assumption. A lack of deposition by the precursor alone, or a window's upper end, is therefore no sign that it's stable. In the other limit, if its carbon can also become graphite with no barrier, which may be too easy, the precursor alone first goes on depositing at 625 °C in rev-vdW-DF2. Near or below the simulated amounts of N*, DFT's layers rebuild the face or react, so their saturation is unsure, and a real face may go on reacting.", "r²SCAN+rVV10": 823.0, "optB88-vdW": 873.0}, {"member": "Ni(tmeda)Cl2", "note": "Any metal from the precursor by itself grows at this compound face's rates, though it would soon cover the face, so such growth may be false. The precursor's carbon has no sink in the model's main runs, so any that stays shuts the face, and limits the growth by assumption. A lack of deposition by the precursor alone, or a window's upper end, is therefore no sign that it's stable. Each functional takes free Ni(tmeda)Cl2 at its own lowest spin, with 0 unpaired electrons in rev-vdW-DF2, but 2 in r²SCAN+rVV10 and 2 in RPBE. On the face they all began from rev-vdW-DF2's spin, so one that favours another may bind it too weakly, by up to several tenths of an eV. Near or below the simulated amounts of Ni*, DFT's layers rebuild the face or react, so their saturation is unsure, and a real face may go on reacting."}, {"member": "NiCl2", "note": "For this halide the functionals may err downhill. rev-vdW-DF2's enthalpy of NiCl2(g) → Ni(s) + Cl2(g) at 25 °C is 0.29 eV, 63% under CCSD(T)'s 0.78 (which uses the metal's measured sublimation), and optB88-vdW's is near it. So their growth, above all by the precursor alone, may be false or begin too cold. Any metal from the precursor by itself grows at this compound face's rates, though it would soon cover the face, so such growth may be false. In rev-vdW-DF2 NiCl2's dose is over 10,000 times its vapour pressure at 50 to 275 °C, so it would probably just condense there. The model doesn't let it, so any growth there may be false. Near or below the simulated amounts of Ni*, DFT's layers rebuild the face or react, so their saturation is unsure, and a real face may go on reacting.", "rev-vdW-DF2": 448.0, "r²SCAN+rVV10": 923.0, "RPBE": 898.0}, {"member": "NiCp(NO)", "note": "Any metal from the precursor by itself grows at this compound face's rates, though it would soon cover the face, so such growth may be false. The precursor's carbon has no sink in the model's main runs, so any that stays shuts the face, and limits the growth by assumption. A lack of deposition by the precursor alone, or a window's upper end, is therefore no sign that it's stable. In the other limit, if its carbon can also become graphite with no barrier, which may be too easy, the precursor alone still stops up to 650 °C in rev-vdW-DF2. Other residues, or fragments that don't reach bare C, can still shut the face, so that is no sign of stability either.", "rev-vdW-DF2": 823.0, "r²SCAN+rVV10": 873.0, "optB88-vdW": 823.0, "RPBE": 823.0}, {"member": "NiCp2", "note": "No temperature can be given in r²SCAN+rVV10 and RPBE. Any metal from the precursor by itself grows at this compound face's rates, though it would soon cover the face, so such growth may be false. The precursor's carbon has no sink in the model's main runs, so any that stays shuts the face, and limits the growth by assumption. A lack of deposition by the precursor alone, or a window's upper end, is therefore no sign that it's stable. In the other limit, if its carbon can also become graphite with no barrier, which may be too easy, the precursor alone first goes on depositing at 375 °C in rev-vdW-DF2.", "rev-vdW-DF2": 723.0, "optB88-vdW": 723.0}]}, {"quantity": "the lowest temperature at which one dose of the precursor by itself leaves a C atom a nm² in broken ligands, in K", "methods_and_checks": ["Our own mean-field simulations of thermal ALD on one face of the film, every 25 °C from 50 to 650 °C, with rate constants from plane-wave DFT: rev-vdW-DF2's structures and vibrations, and each functional's single points. The model has only the film's own surface and buries free carbon only where a quantity says so, so it can miss the decomposition that ends a real window. It assumes that by-products never return, so that an uphill cycle can run, that a dose of Si or B limits itself, and that just one layer of a compound film can react in a cycle, and mixes freely. It also assumes that H and a co-reactant's own species don't crowd the precursor's, though in DFT's layers they do. Many windows rest on that, so a note gives rev-vdW-DF2's value with shared crowding where it differs. Each cycle has its own list of steps, whose choice can change a carbon-bearing precursor's growth hundreds of times, and decide whether there is any. A full layer can jam, since a step's products need their whole size in it, which can give a false lack of growth. Growth can be very sensitive to those sizes: making one residue 7% smaller cut one cycle's a hundredfold, and giving fragments that differ only in H their own sizes, in place of one, moved some onsets by over 200 K, in several functionals alike. Growth counts as the film's where it's near its composition, the precursor doesn't go on depositing with its residues, and no one foreign solid stays favoured, with over one atom a nm² of its foreign elements on the face, through all the doses (in unlimited growth, the precursor's) of the last cycle, or of most of the last ones where they swing. One usually is after some dose, so a real film may be impure. Growth doesn't count as self-limited where a longer dose of the precursor, or of a co-reactant with Al or Zn, was found to raise the deposit steeply, to several layers. All four functionals put every checked deposition from a halide, a carbonyl or RuO4 too far uphill, by about half of its enthalpy's mean size, so a lack of growth, or etching, may be false even where they agree. This model missed our pass mark against published processes (70% of each outcome right, and temperatures within 50 K, better than guessing their median and 75% in order). So did an earlier version, whose cases guided its changes. It ran at its own doses, on flat faces, and is fitted to no case, but wasn't built blind to any. Growth counted, self-limited or not, at any temperature that the paper tried, unless one foreign solid stayed favoured. The figures are rev-vdW-DF2's. Its new cases are too few for a pass. Of 6 processes that grew the metal, it grew it in 3, but all of those are just old cases with one more dose. In 6 that grew an oxide or a nitride, it grew no metal, but nothing else either. For 7 precursors, its temperatures of decomposition were a mean 219 K from the published ones (42% of the absolute temperature; +162 K with its sign), or 120 K (23%; +40 K) if their carbon can become graphite, against 85 K for guessing their median. Many of the published ones are only upper bounds, and one is disputed. On the old cases, which are no test of the changes, it grew the metal in 19 of the 24 that did (RPBE in 4, and rev-vdW-DF2 in 2 if every adsorbate crowds every other), and wrongly in 3 of the 11 that didn't. It was off by 78 K (16%; +58 K) in 18 lowest reported temperatures of growth, against 47 K for guessing, and by 267 K (50%; +255 K) in 8 of decomposition, or 126 K (24%; +37 K) with graphite, against 86 K. Temperatures outside 50 to 650 °C count as those ends, and without graphite 9 of the 15 precursors didn't decompose below 650 °C. Most of the processes that grew the metal burn the ligands of Ru, Rh or Ir, and none confirms the model's growth from a chloride, or of a silicide or an aluminide. The model also missed our pass mark on published processes for Co, Cu, Ni, Pt, W and four nitrides, with no silicide or aluminide among them. They were listed beforehand, but the model was then changed after runs on closely related cycles, and a few weren't calculated. In rev-vdW-DF2 it grew the metal in 13 of 15 that did (7 if every adsorbate crowds every other, and 4 in RPBE), though two of those were only a Cu precursor's own decomposition. The count stayed at 13 until more of nitrogen's steps were added, which made it 14, but that came after these results had been seen, so the gain is no test. It grew the metal in just 2 of 12 more that had been set aside as poorer tests. It grew a conducting nitride in 2 of 10 that did, and only from 450 °C. Of 28 that gave an oxide, another nitride or nothing, it wrongly grew the conductor in 11 (4 with that crowding), and nothing in 14. With O₂ or O₃ as the only co-reactant, all 12 processes of Co, Cu, Ni and W really gave oxides, but it gave the metal in 7. It was off by a mean 122 K (23% of the absolute temperature; +89 K with its sign) in 11 lowest reported temperatures of growth, most of all on the nitrides, against 79 K for guessing their median. In 11 temperatures of decomposition, many only bounds and none on Cu or Ni, it was off by 264 K (51%; +264 K), or 135 K (26%; +84 K) with graphite, against 66 K. Those figures count as 650 °C the 2 that didn't grow below that, and the 7 that didn't decompose (1 with graphite)."], "members": [{"member": "Ni(CH2CHCH2)2", "note": "Perhaps lower in rev-vdW-DF2, r²SCAN+rVV10, optB88-vdW and RPBE. Any metal from the precursor by itself grows at this compound face's rates, though it would soon cover the face, so such growth may be false. As the precursor lands, a ligand already lets go of much of its hold on the metal, so its binding includes that, and its first barriers aren't those of the whole molecule. Whether a search finds such a form is partly chance, and can make similar precursors' binding differ by over 2 eV. The precursor's carbon has no sink in the model's main runs, so any that stays shuts the face, and limits the growth by assumption. A lack of deposition by the precursor alone, or a window's upper end, is therefore no sign that it's stable. In the other limit, if its carbon can also become graphite with no barrier, which may be too easy, the precursor alone first goes on depositing at 150 °C in rev-vdW-DF2. Near or below the simulated amounts of Ni* and CH2CHCH2*, DFT's layers rebuild the face or react, so their saturation is unsure, and a real face may go on reacting."}, {"member": "Ni(CH2CHCH2)Cp", "note": "Perhaps lower in rev-vdW-DF2, r²SCAN+rVV10, optB88-vdW and RPBE. Any metal from the precursor by itself grows at this compound face's rates, though it would soon cover the face, so such growth may be false. As the precursor lands, a ligand already lets go of much of its hold on the metal, so its binding includes that, and its first barriers aren't those of the whole molecule. Whether a search finds such a form is partly chance, and can make similar precursors' binding differ by over 2 eV. The precursor's carbon has no sink in the model's main runs, so any that stays shuts the face, and limits the growth by assumption. A lack of deposition by the precursor alone, or a window's upper end, is therefore no sign that it's stable. In the other limit, if its carbon can also become graphite with no barrier, which may be too easy, the precursor alone first goes on depositing at 175 °C in rev-vdW-DF2. Near or below the simulated amounts of Ni* and CH2CHCH2*, DFT's layers rebuild the face or react, so their saturation is unsure, and a real face may go on reacting."}, {"member": "Ni(CO)4", "note": "None up to 923 K in RPBE. With shared crowding, none. Any metal from the precursor by itself grows at this compound face's rates, though it would soon cover the face, so such growth may be false. The precursor's carbon has no sink in the model's main runs, so any that stays shuts the face, and limits the growth by assumption. A lack of deposition by the precursor alone, or a window's upper end, is therefore no sign that it's stable. In the other limit, if its carbon can also become graphite with no barrier, which may be too easy, the precursor alone first goes on depositing at 50 °C in rev-vdW-DF2. Near or below the simulated amounts of Ni* and O*, DFT's layers rebuild the face or react, so their saturation is unsure, and a real face may go on reacting.", "r²SCAN+rVV10": 848.0, "optB88-vdW": 823.0}, {"member": "Ni(EtCp)2", "note": "None up to 923 K in RPBE. Perhaps lower in rev-vdW-DF2, r²SCAN+rVV10 and optB88-vdW. Any metal from the precursor by itself grows at this compound face's rates, though it would soon cover the face, so such growth may be false. The precursor's carbon has no sink in the model's main runs, so any that stays shuts the face, and limits the growth by assumption. A lack of deposition by the precursor alone, or a window's upper end, is therefore no sign that it's stable. In the other limit, if its carbon can also become graphite with no barrier, which may be too easy, the precursor alone first goes on depositing at 400 °C in rev-vdW-DF2."}, {"member": "Ni(Me-amd)2", "note": "Perhaps lower in rev-vdW-DF2, r²SCAN+rVV10, optB88-vdW and RPBE. Any metal from the precursor by itself grows at this compound face's rates, though it would soon cover the face, so such growth may be false. As the precursor lands, a ligand already lets go of much of its hold on the metal, so its binding includes that, and its first barriers aren't those of the whole molecule. Whether a search finds such a form is partly chance, and can make similar precursors' binding differ by over 2 eV. The precursor's carbon has no sink in the model's main runs, so any that stays shuts the face, and limits the growth by assumption. A lack of deposition by the precursor alone, or a window's upper end, is therefore no sign that it's stable. In the other limit, if its carbon can also become graphite with no barrier, which may be too easy, the precursor alone first goes on depositing at 175 °C in rev-vdW-DF2. Near or below the simulated amounts of Ni* and N*, DFT's layers rebuild the face or react, so their saturation is unsure, and a real face may go on reacting."}, {"member": "Ni(acac)2", "note": "Perhaps lower in rev-vdW-DF2, r²SCAN+rVV10, optB88-vdW and RPBE. With shared crowding, 398 K. As the precursor lands, a ligand already lets go of much of its hold on the metal, so its binding includes that, and its first barriers aren't those of the whole molecule. Whether a search finds such a form is partly chance, and can make similar precursors' binding differ by over 2 eV. The precursor's carbon has no sink in the model's main runs, so any that stays shuts the face, and limits the growth by assumption. A lack of deposition by the precursor alone, or a window's upper end, is therefore no sign that it's stable. In the other limit, if its carbon can also become graphite with no barrier, which may be too easy, the precursor alone still stops up to 650 °C in rev-vdW-DF2. Other residues, or fragments that don't reach bare C, can still shut the face, so that is no sign of stability either. Near or below the simulated amounts of O*, DFT's layers rebuild the face or react, so their saturation is unsure, and a real face may go on reacting."}, {"member": "Ni(dmap)2", "note": "Perhaps lower in rev-vdW-DF2, r²SCAN+rVV10, optB88-vdW and RPBE. With shared crowding, 398 K. Any metal from the precursor by itself grows at this compound face's rates, though it would soon cover the face, so such growth may be false. As the precursor lands, a ligand already lets go of much of its hold on the metal, so its binding includes that, and its first barriers aren't those of the whole molecule. Whether a search finds such a form is partly chance, and can make similar precursors' binding differ by over 2 eV. The precursor's carbon has no sink in the model's main runs, so any that stays shuts the face, and limits the growth by assumption. A lack of deposition by the precursor alone, or a window's upper end, is therefore no sign that it's stable. In the other limit, if its carbon can also become graphite with no barrier, which may be too easy, the precursor alone first goes on depositing at 200 °C in rev-vdW-DF2. Near or below the simulated amounts of Ni* and O*, DFT's layers rebuild the face or react, so their saturation is unsure, and a real face may go on reacting."}, {"member": "Ni(iPr-amd)2", "note": "Perhaps lower in rev-vdW-DF2, r²SCAN+rVV10, optB88-vdW and RPBE. Any metal from the precursor by itself grows at this compound face's rates, though it would soon cover the face, so such growth may be false. As the precursor lands, a ligand already lets go of much of its hold on the metal, so its binding includes that, and its first barriers aren't those of the whole molecule. Whether a search finds such a form is partly chance, and can make similar precursors' binding differ by over 2 eV. The precursor's carbon has no sink in the model's main runs, so any that stays shuts the face, and limits the growth by assumption. A lack of deposition by the precursor alone, or a window's upper end, is therefore no sign that it's stable. In the other limit, if its carbon can also become graphite with no barrier, which may be too easy, the precursor alone still stops up to 650 °C in rev-vdW-DF2. Other residues, or fragments that don't reach bare C, can still shut the face, so that is no sign of stability either. Near or below the simulated amounts of N*, DFT's layers rebuild the face or react, so their saturation is unsure, and a real face may go on reacting."}, {"member": "Ni(iPr-dad)2", "note": "Perhaps lower in rev-vdW-DF2, r²SCAN+rVV10, optB88-vdW and RPBE. Any metal from the precursor by itself grows at this compound face's rates, though it would soon cover the face, so such growth may be false. The precursor's carbon has no sink in the model's main runs, so any that stays shuts the face, and limits the growth by assumption. A lack of deposition by the precursor alone, or a window's upper end, is therefore no sign that it's stable. In the other limit, if its carbon can also become graphite with no barrier, which may be too easy, the precursor alone first goes on depositing at 625 °C in rev-vdW-DF2. Near or below the simulated amounts of N*, DFT's layers rebuild the face or react, so their saturation is unsure, and a real face may go on reacting."}, {"member": "Ni(tmeda)Cl2", "note": "None up to 923 K in rev-vdW-DF2 and RPBE. Any metal from the precursor by itself grows at this compound face's rates, though it would soon cover the face, so such growth may be false. The precursor's carbon has no sink in the model's main runs, so any that stays shuts the face, and limits the growth by assumption. A lack of deposition by the precursor alone, or a window's upper end, is therefore no sign that it's stable. Each functional takes free Ni(tmeda)Cl2 at its own lowest spin, with 0 unpaired electrons in rev-vdW-DF2, but 2 in r²SCAN+rVV10 and 2 in RPBE. On the face they all began from rev-vdW-DF2's spin, so one that favours another may bind it too weakly, by up to several tenths of an eV. Near or below the simulated amounts of Ni*, DFT's layers rebuild the face or react, so their saturation is unsure, and a real face may go on reacting.", "optB88-vdW": 723.0}, {"member": "NiCp(NO)", "note": "Perhaps lower in rev-vdW-DF2, r²SCAN+rVV10, optB88-vdW and RPBE. Any metal from the precursor by itself grows at this compound face's rates, though it would soon cover the face, so such growth may be false. The precursor's carbon has no sink in the model's main runs, so any that stays shuts the face, and limits the growth by assumption. A lack of deposition by the precursor alone, or a window's upper end, is therefore no sign that it's stable. In the other limit, if its carbon can also become graphite with no barrier, which may be too easy, the precursor alone still stops up to 650 °C in rev-vdW-DF2. Other residues, or fragments that don't reach bare C, can still shut the face, so that is no sign of stability either."}, {"member": "NiCp2", "note": "None up to 923 K in RPBE. Perhaps lower in rev-vdW-DF2, r²SCAN+rVV10 and optB88-vdW. Any metal from the precursor by itself grows at this compound face's rates, though it would soon cover the face, so such growth may be false. The precursor's carbon has no sink in the model's main runs, so any that stays shuts the face, and limits the growth by assumption. A lack of deposition by the precursor alone, or a window's upper end, is therefore no sign that it's stable. In the other limit, if its carbon can also become graphite with no barrier, which may be too easy, the precursor alone first goes on depositing at 375 °C in rev-vdW-DF2."}]}, {"quantity": "the lowest temperature at which the precursor by itself goes on depositing if its carbon can also become graphite with no barrier, in K", "methods_and_checks": ["Our own mean-field simulations of thermal ALD on one face of the film, every 25 °C from 50 to 650 °C, with rate constants from plane-wave DFT: rev-vdW-DF2's structures and vibrations, and each functional's single points. The model has only the film's own surface and buries free carbon only where a quantity says so, so it can miss the decomposition that ends a real window. It assumes that by-products never return, so that an uphill cycle can run, that a dose of Si or B limits itself, and that just one layer of a compound film can react in a cycle, and mixes freely. It also assumes that H and a co-reactant's own species don't crowd the precursor's, though in DFT's layers they do. Many windows rest on that, so a note gives rev-vdW-DF2's value with shared crowding where it differs. Each cycle has its own list of steps, whose choice can change a carbon-bearing precursor's growth hundreds of times, and decide whether there is any. A full layer can jam, since a step's products need their whole size in it, which can give a false lack of growth. Growth can be very sensitive to those sizes: making one residue 7% smaller cut one cycle's a hundredfold, and giving fragments that differ only in H their own sizes, in place of one, moved some onsets by over 200 K, in several functionals alike. Growth counts as the film's where it's near its composition, the precursor doesn't go on depositing with its residues, and no one foreign solid stays favoured, with over one atom a nm² of its foreign elements on the face, through all the doses (in unlimited growth, the precursor's) of the last cycle, or of most of the last ones where they swing. One usually is after some dose, so a real film may be impure. Growth doesn't count as self-limited where a longer dose of the precursor, or of a co-reactant with Al or Zn, was found to raise the deposit steeply, to several layers. All four functionals put every checked deposition from a halide, a carbonyl or RuO4 too far uphill, by about half of its enthalpy's mean size, so a lack of growth, or etching, may be false even where they agree. This model missed our pass mark against published processes (70% of each outcome right, and temperatures within 50 K, better than guessing their median and 75% in order). So did an earlier version, whose cases guided its changes. It ran at its own doses, on flat faces, and is fitted to no case, but wasn't built blind to any. Growth counted, self-limited or not, at any temperature that the paper tried, unless one foreign solid stayed favoured. The figures are rev-vdW-DF2's. Its new cases are too few for a pass. Of 6 processes that grew the metal, it grew it in 3, but all of those are just old cases with one more dose. In 6 that grew an oxide or a nitride, it grew no metal, but nothing else either. For 7 precursors, its temperatures of decomposition were a mean 219 K from the published ones (42% of the absolute temperature; +162 K with its sign), or 120 K (23%; +40 K) if their carbon can become graphite, against 85 K for guessing their median. Many of the published ones are only upper bounds, and one is disputed. On the old cases, which are no test of the changes, it grew the metal in 19 of the 24 that did (RPBE in 4, and rev-vdW-DF2 in 2 if every adsorbate crowds every other), and wrongly in 3 of the 11 that didn't. It was off by 78 K (16%; +58 K) in 18 lowest reported temperatures of growth, against 47 K for guessing, and by 267 K (50%; +255 K) in 8 of decomposition, or 126 K (24%; +37 K) with graphite, against 86 K. Temperatures outside 50 to 650 °C count as those ends, and without graphite 9 of the 15 precursors didn't decompose below 650 °C. Most of the processes that grew the metal burn the ligands of Ru, Rh or Ir, and none confirms the model's growth from a chloride, or of a silicide or an aluminide. The model also missed our pass mark on published processes for Co, Cu, Ni, Pt, W and four nitrides, with no silicide or aluminide among them. They were listed beforehand, but the model was then changed after runs on closely related cycles, and a few weren't calculated. In rev-vdW-DF2 it grew the metal in 13 of 15 that did (7 if every adsorbate crowds every other, and 4 in RPBE), though two of those were only a Cu precursor's own decomposition. The count stayed at 13 until more of nitrogen's steps were added, which made it 14, but that came after these results had been seen, so the gain is no test. It grew the metal in just 2 of 12 more that had been set aside as poorer tests. It grew a conducting nitride in 2 of 10 that did, and only from 450 °C. Of 28 that gave an oxide, another nitride or nothing, it wrongly grew the conductor in 11 (4 with that crowding), and nothing in 14. With O₂ or O₃ as the only co-reactant, all 12 processes of Co, Cu, Ni and W really gave oxides, but it gave the metal in 7. It was off by a mean 122 K (23% of the absolute temperature; +89 K with its sign) in 11 lowest reported temperatures of growth, most of all on the nitrides, against 79 K for guessing their median. In 11 temperatures of decomposition, many only bounds and none on Cu or Ni, it was off by 264 K (51%; +264 K), or 135 K (26%; +84 K) with graphite, against 66 K. Those figures count as 650 °C the 2 that didn't grow below that, and the 7 that didn't decompose (1 with graphite)."], "members": [{"member": "Ni(CH2CHCH2)2", "note": "Any metal from the precursor by itself grows at this compound face's rates, though it would soon cover the face, so such growth may be false. As the precursor lands, a ligand already lets go of much of its hold on the metal, so its binding includes that, and its first barriers aren't those of the whole molecule. Whether a search finds such a form is partly chance, and can make similar precursors' binding differ by over 2 eV. The precursor's carbon has no sink in the model's main runs, so any that stays shuts the face, and limits the growth by assumption. A lack of deposition by the precursor alone, or a window's upper end, is therefore no sign that it's stable. In the other limit, if its carbon can also become graphite with no barrier, which may be too easy, the precursor alone first goes on depositing at 150 °C in rev-vdW-DF2. Near or below the simulated amounts of Ni* and CH2CHCH2*, DFT's layers rebuild the face or react, so their saturation is unsure, and a real face may go on reacting.", "rev-vdW-DF2": 423.0, "r²SCAN+rVV10": 448.0, "optB88-vdW": 423.0}, {"member": "Ni(CH2CHCH2)Cp", "note": "Any metal from the precursor by itself grows at this compound face's rates, though it would soon cover the face, so such growth may be false. As the precursor lands, a ligand already lets go of much of its hold on the metal, so its binding includes that, and its first barriers aren't those of the whole molecule. Whether a search finds such a form is partly chance, and can make similar precursors' binding differ by over 2 eV. The precursor's carbon has no sink in the model's main runs, so any that stays shuts the face, and limits the growth by assumption. A lack of deposition by the precursor alone, or a window's upper end, is therefore no sign that it's stable. In the other limit, if its carbon can also become graphite with no barrier, which may be too easy, the precursor alone first goes on depositing at 175 °C in rev-vdW-DF2. Near or below the simulated amounts of Ni* and CH2CHCH2*, DFT's layers rebuild the face or react, so their saturation is unsure, and a real face may go on reacting.", "rev-vdW-DF2": 448.0}, {"member": "Ni(CO)4", "note": "Perhaps lower in rev-vdW-DF2 and optB88-vdW. Any metal from the precursor by itself grows at this compound face's rates, though it would soon cover the face, so such growth may be false. The precursor's carbon has no sink in the model's main runs, so any that stays shuts the face, and limits the growth by assumption. A lack of deposition by the precursor alone, or a window's upper end, is therefore no sign that it's stable. In the other limit, if its carbon can also become graphite with no barrier, which may be too easy, the precursor alone first goes on depositing at 50 °C in rev-vdW-DF2. Near or below the simulated amounts of Ni* and O*, DFT's layers rebuild the face or react, so their saturation is unsure, and a real face may go on reacting.", "r²SCAN+rVV10": 348.0, "RPBE": 598.0}, {"member": "Ni(EtCp)2", "note": "No temperature can be given in RPBE. With shared crowding, 448 K. Any metal from the precursor by itself grows at this compound face's rates, though it would soon cover the face, so such growth may be false. The precursor's carbon has no sink in the model's main runs, so any that stays shuts the face, and limits the growth by assumption. A lack of deposition by the precursor alone, or a window's upper end, is therefore no sign that it's stable. In the other limit, if its carbon can also become graphite with no barrier, which may be too easy, the precursor alone first goes on depositing at 400 °C in rev-vdW-DF2.", "rev-vdW-DF2": 673.0, "r²SCAN+rVV10": 723.0}, {"member": "Ni(Me-amd)2", "note": "Any metal from the precursor by itself grows at this compound face's rates, though it would soon cover the face, so such growth may be false. As the precursor lands, a ligand already lets go of much of its hold on the metal, so its binding includes that, and its first barriers aren't those of the whole molecule. Whether a search finds such a form is partly chance, and can make similar precursors' binding differ by over 2 eV. The precursor's carbon has no sink in the model's main runs, so any that stays shuts the face, and limits the growth by assumption. A lack of deposition by the precursor alone, or a window's upper end, is therefore no sign that it's stable. In the other limit, if its carbon can also become graphite with no barrier, which may be too easy, the precursor alone first goes on depositing at 175 °C in rev-vdW-DF2. Near or below the simulated amounts of Ni* and N*, DFT's layers rebuild the face or react, so their saturation is unsure, and a real face may go on reacting.", "rev-vdW-DF2": 448.0, "optB88-vdW": 448.0, "RPBE": 423.0}, {"member": "Ni(acac)2", "note": "No temperature can be given in rev-vdW-DF2, r²SCAN+rVV10, optB88-vdW and RPBE. As the precursor lands, a ligand already lets go of much of its hold on the metal, so its binding includes that, and its first barriers aren't those of the whole molecule. Whether a search finds such a form is partly chance, and can make similar precursors' binding differ by over 2 eV. The precursor's carbon has no sink in the model's main runs, so any that stays shuts the face, and limits the growth by assumption. A lack of deposition by the precursor alone, or a window's upper end, is therefore no sign that it's stable. In the other limit, if its carbon can also become graphite with no barrier, which may be too easy, the precursor alone still stops up to 650 °C in rev-vdW-DF2. Other residues, or fragments that don't reach bare C, can still shut the face, so that is no sign of stability either. Near or below the simulated amounts of O*, DFT's layers rebuild the face or react, so their saturation is unsure, and a real face may go on reacting."}, {"member": "Ni(dmap)2", "note": "Any metal from the precursor by itself grows at this compound face's rates, though it would soon cover the face, so such growth may be false. As the precursor lands, a ligand already lets go of much of its hold on the metal, so its binding includes that, and its first barriers aren't those of the whole molecule. Whether a search finds such a form is partly chance, and can make similar precursors' binding differ by over 2 eV. The precursor's carbon has no sink in the model's main runs, so any that stays shuts the face, and limits the growth by assumption. A lack of deposition by the precursor alone, or a window's upper end, is therefore no sign that it's stable. In the other limit, if its carbon can also become graphite with no barrier, which may be too easy, the precursor alone first goes on depositing at 200 °C in rev-vdW-DF2. Near or below the simulated amounts of Ni* and O*, DFT's layers rebuild the face or react, so their saturation is unsure, and a real face may go on reacting."}, {"member": "Ni(iPr-amd)2", "note": "No temperature can be given in rev-vdW-DF2, r²SCAN+rVV10, optB88-vdW and RPBE. With shared crowding, 573 K. Any metal from the precursor by itself grows at this compound face's rates, though it would soon cover the face, so such growth may be false. As the precursor lands, a ligand already lets go of much of its hold on the metal, so its binding includes that, and its first barriers aren't those of the whole molecule. Whether a search finds such a form is partly chance, and can make similar precursors' binding differ by over 2 eV. The precursor's carbon has no sink in the model's main runs, so any that stays shuts the face, and limits the growth by assumption. A lack of deposition by the precursor alone, or a window's upper end, is therefore no sign that it's stable. In the other limit, if its carbon can also become graphite with no barrier, which may be too easy, the precursor alone still stops up to 650 °C in rev-vdW-DF2. Other residues, or fragments that don't reach bare C, can still shut the face, so that is no sign of stability either. Near or below the simulated amounts of N*, DFT's layers rebuild the face or react, so their saturation is unsure, and a real face may go on reacting."}, {"member": "Ni(iPr-dad)2", "note": "No temperature can be given in r²SCAN+rVV10 and optB88-vdW. With shared crowding, none. Any metal from the precursor by itself grows at this compound face's rates, though it would soon cover the face, so such growth may be false. The precursor's carbon has no sink in the model's main runs, so any that stays shuts the face, and limits the growth by assumption. A lack of deposition by the precursor alone, or a window's upper end, is therefore no sign that it's stable. In the other limit, if its carbon can also become graphite with no barrier, which may be too easy, the precursor alone first goes on depositing at 625 °C in rev-vdW-DF2. Near or below the simulated amounts of N*, DFT's layers rebuild the face or react, so their saturation is unsure, and a real face may go on reacting.", "rev-vdW-DF2": 898.0}, {"member": "Ni(tmeda)Cl2", "note": "Any metal from the precursor by itself grows at this compound face's rates, though it would soon cover the face, so such growth may be false. The precursor's carbon has no sink in the model's main runs, so any that stays shuts the face, and limits the growth by assumption. A lack of deposition by the precursor alone, or a window's upper end, is therefore no sign that it's stable. Each functional takes free Ni(tmeda)Cl2 at its own lowest spin, with 0 unpaired electrons in rev-vdW-DF2, but 2 in r²SCAN+rVV10 and 2 in RPBE. On the face they all began from rev-vdW-DF2's spin, so one that favours another may bind it too weakly, by up to several tenths of an eV. Near or below the simulated amounts of Ni*, DFT's layers rebuild the face or react, so their saturation is unsure, and a real face may go on reacting."}, {"member": "NiCp(NO)", "note": "No temperature can be given in rev-vdW-DF2, r²SCAN+rVV10, optB88-vdW and RPBE. Any metal from the precursor by itself grows at this compound face's rates, though it would soon cover the face, so such growth may be false. The precursor's carbon has no sink in the model's main runs, so any that stays shuts the face, and limits the growth by assumption. A lack of deposition by the precursor alone, or a window's upper end, is therefore no sign that it's stable. In the other limit, if its carbon can also become graphite with no barrier, which may be too easy, the precursor alone still stops up to 650 °C in rev-vdW-DF2. Other residues, or fragments that don't reach bare C, can still shut the face, so that is no sign of stability either."}, {"member": "NiCp2", "note": "No temperature can be given in RPBE. With shared crowding, 673 K. Any metal from the precursor by itself grows at this compound face's rates, though it would soon cover the face, so such growth may be false. The precursor's carbon has no sink in the model's main runs, so any that stays shuts the face, and limits the growth by assumption. A lack of deposition by the precursor alone, or a window's upper end, is therefore no sign that it's stable. In the other limit, if its carbon can also become graphite with no barrier, which may be too easy, the precursor alone first goes on depositing at 375 °C in rev-vdW-DF2.", "rev-vdW-DF2": 648.0, "r²SCAN+rVV10": 673.0, "optB88-vdW": 673.0}]}, {"quantity": "the width of the film's window of self-limited growth up to 400 °C, in K (25 for each temperature in it)", "methods_and_checks": ["Our own mean-field simulations of thermal ALD on one face of the film, every 25 °C from 50 to 650 °C, with rate constants from plane-wave DFT: rev-vdW-DF2's structures and vibrations, and each functional's single points. The model has only the film's own surface and buries free carbon only where a quantity says so, so it can miss the decomposition that ends a real window. It assumes that by-products never return, so that an uphill cycle can run, that a dose of Si or B limits itself, and that just one layer of a compound film can react in a cycle, and mixes freely. It also assumes that H and a co-reactant's own species don't crowd the precursor's, though in DFT's layers they do. Many windows rest on that, so a note gives rev-vdW-DF2's value with shared crowding where it differs. Each cycle has its own list of steps, whose choice can change a carbon-bearing precursor's growth hundreds of times, and decide whether there is any. A full layer can jam, since a step's products need their whole size in it, which can give a false lack of growth. Growth can be very sensitive to those sizes: making one residue 7% smaller cut one cycle's a hundredfold, and giving fragments that differ only in H their own sizes, in place of one, moved some onsets by over 200 K, in several functionals alike. Growth counts as the film's where it's near its composition, the precursor doesn't go on depositing with its residues, and no one foreign solid stays favoured, with over one atom a nm² of its foreign elements on the face, through all the doses (in unlimited growth, the precursor's) of the last cycle, or of most of the last ones where they swing. One usually is after some dose, so a real film may be impure. Growth doesn't count as self-limited where a longer dose of the precursor, or of a co-reactant with Al or Zn, was found to raise the deposit steeply, to several layers. All four functionals put every checked deposition from a halide, a carbonyl or RuO4 too far uphill, by about half of its enthalpy's mean size, so a lack of growth, or etching, may be false even where they agree. This model missed our pass mark against published processes (70% of each outcome right, and temperatures within 50 K, better than guessing their median and 75% in order). So did an earlier version, whose cases guided its changes. It ran at its own doses, on flat faces, and is fitted to no case, but wasn't built blind to any. Growth counted, self-limited or not, at any temperature that the paper tried, unless one foreign solid stayed favoured. The figures are rev-vdW-DF2's. Its new cases are too few for a pass. Of 6 processes that grew the metal, it grew it in 3, but all of those are just old cases with one more dose. In 6 that grew an oxide or a nitride, it grew no metal, but nothing else either. For 7 precursors, its temperatures of decomposition were a mean 219 K from the published ones (42% of the absolute temperature; +162 K with its sign), or 120 K (23%; +40 K) if their carbon can become graphite, against 85 K for guessing their median. Many of the published ones are only upper bounds, and one is disputed. On the old cases, which are no test of the changes, it grew the metal in 19 of the 24 that did (RPBE in 4, and rev-vdW-DF2 in 2 if every adsorbate crowds every other), and wrongly in 3 of the 11 that didn't. It was off by 78 K (16%; +58 K) in 18 lowest reported temperatures of growth, against 47 K for guessing, and by 267 K (50%; +255 K) in 8 of decomposition, or 126 K (24%; +37 K) with graphite, against 86 K. Temperatures outside 50 to 650 °C count as those ends, and without graphite 9 of the 15 precursors didn't decompose below 650 °C. Most of the processes that grew the metal burn the ligands of Ru, Rh or Ir, and none confirms the model's growth from a chloride, or of a silicide or an aluminide. The model also missed our pass mark on published processes for Co, Cu, Ni, Pt, W and four nitrides, with no silicide or aluminide among them. They were listed beforehand, but the model was then changed after runs on closely related cycles, and a few weren't calculated. In rev-vdW-DF2 it grew the metal in 13 of 15 that did (7 if every adsorbate crowds every other, and 4 in RPBE), though two of those were only a Cu precursor's own decomposition. The count stayed at 13 until more of nitrogen's steps were added, which made it 14, but that came after these results had been seen, so the gain is no test. It grew the metal in just 2 of 12 more that had been set aside as poorer tests. It grew a conducting nitride in 2 of 10 that did, and only from 450 °C. Of 28 that gave an oxide, another nitride or nothing, it wrongly grew the conductor in 11 (4 with that crowding), and nothing in 14. With O₂ or O₃ as the only co-reactant, all 12 processes of Co, Cu, Ni and W really gave oxides, but it gave the metal in 7. It was off by a mean 122 K (23% of the absolute temperature; +89 K with its sign) in 11 lowest reported temperatures of growth, most of all on the nitrides, against 79 K for guessing their median. In 11 temperatures of decomposition, many only bounds and none on Cu or Ni, it was off by 264 K (51%; +264 K), or 135 K (26%; +84 K) with graphite, against 66 K. Those figures count as 650 °C the 2 that didn't grow below that, and the 7 that didn't decompose (1 with graphite)."], "members": [{"member": "Ni(CH2CHCH2)2", "note": "At 75 °C in RPBE the deposit's ratio of Si to Ni is over an eighth off 1, so some or all of it is another silicide or the metal, though it counts as NiSi. Any metal from the precursor by itself grows at this compound face's rates, though it would soon cover the face, so such growth may be false. As the precursor lands, a ligand already lets go of much of its hold on the metal, so its binding includes that, and its first barriers aren't those of the whole molecule. Whether a search finds such a form is partly chance, and can make similar precursors' binding differ by over 2 eV. The precursor's carbon has no sink in the model's main runs, so any that stays shuts the face, and limits the growth by assumption. A lack of deposition by the precursor alone, or a window's upper end, is therefore no sign that it's stable. In the other limit, if its carbon can also become graphite with no barrier, which may be too easy, the precursor alone first goes on depositing at 150 °C in rev-vdW-DF2. Such swings need the model's uniform layer, and may not be real. In rev-vdW-DF2 at 50 °C a dose converts or removes nearly all of the main solid in the one layer within reach, so with a deeper reach it might go on. Near or below the simulated amounts of Ni* and CH2CHCH2*, DFT's layers rebuild the face or react, so their saturation is unsure, and a real face may go on reacting.", "r²SCAN+rVV10": 0.0, "optB88-vdW": 0.0, "RPBE": 25.0}, {"member": "Ni(CH2CHCH2)Cp", "note": "With shared crowding, 50 K. At 50 °C in RPBE the deposit's ratio of Si to Ni is over an eighth off 1, so some or all of it is another silicide or the metal, though it counts as NiSi. Any metal from the precursor by itself grows at this compound face's rates, though it would soon cover the face, so such growth may be false. As the precursor lands, a ligand already lets go of much of its hold on the metal, so its binding includes that, and its first barriers aren't those of the whole molecule. Whether a search finds such a form is partly chance, and can make similar precursors' binding differ by over 2 eV. The precursor's carbon has no sink in the model's main runs, so any that stays shuts the face, and limits the growth by assumption. A lack of deposition by the precursor alone, or a window's upper end, is therefore no sign that it's stable. In the other limit, if its carbon can also become graphite with no barrier, which may be too easy, the precursor alone first goes on depositing at 175 °C in rev-vdW-DF2. Growth counts as self-limited at 450 to 475 °C in RPBE, though it's unlimited at a lower temperature. Only thresholds tell the two apart, so it may still rise in step with the dose. Such swings need the model's uniform layer, and may not be real. Near or below the simulated amounts of Ni* and CH2CHCH2*, DFT's layers rebuild the face or react, so their saturation is unsure, and a real face may go on reacting.", "r²SCAN+rVV10": 0.0, "optB88-vdW": 0.0}, {"member": "Ni(CO)4", "note": "At 275 to 350 °C in RPBE the deposit's ratio of Si to Ni is over an eighth off 1, so some or all of it is another silicide or the metal, though it counts as NiSi. Any metal from the precursor by itself grows at this compound face's rates, though it would soon cover the face, so such growth may be false. The precursor's carbon has no sink in the model's main runs, so any that stays shuts the face, and limits the growth by assumption. A lack of deposition by the precursor alone, or a window's upper end, is therefore no sign that it's stable. In the other limit, if its carbon can also become graphite with no barrier, which may be too easy, the precursor alone first goes on depositing at 50 °C in rev-vdW-DF2. In rev-vdW-DF2 at 50 to 175 °C a dose converts or removes nearly all of the main solid in the one layer within reach, so with a deeper reach it might go on. Near or below the simulated amounts of Ni* and O*, DFT's layers rebuild the face or react, so their saturation is unsure, and a real face may go on reacting.", "r²SCAN+rVV10": 0.0, "optB88-vdW": 0.0, "RPBE": 0.0}, {"member": "Ni(EtCp)2", "note": "Any metal from the precursor by itself grows at this compound face's rates, though it would soon cover the face, so such growth may be false. The precursor's carbon has no sink in the model's main runs, so any that stays shuts the face, and limits the growth by assumption. A lack of deposition by the precursor alone, or a window's upper end, is therefore no sign that it's stable. In the other limit, if its carbon can also become graphite with no barrier, which may be too easy, the precursor alone first goes on depositing at 400 °C in rev-vdW-DF2. Growth counts as self-limited at 325 to 350 °C in optB88-vdW, though it's unlimited at a lower temperature. Only thresholds tell the two apart, so it may still rise in step with the dose. At 400 °C in rev-vdW-DF2 the cycles don't settle, but swing, and their mean is given. Such swings need the model's uniform layer, and may not be real.", "r²SCAN+rVV10": 0.0, "optB88-vdW": 0.0, "RPBE": 0.0}, {"member": "Ni(Me-amd)2", "note": "Any metal from the precursor by itself grows at this compound face's rates, though it would soon cover the face, so such growth may be false. As the precursor lands, a ligand already lets go of much of its hold on the metal, so its binding includes that, and its first barriers aren't those of the whole molecule. Whether a search finds such a form is partly chance, and can make similar precursors' binding differ by over 2 eV. The precursor's carbon has no sink in the model's main runs, so any that stays shuts the face, and limits the growth by assumption. A lack of deposition by the precursor alone, or a window's upper end, is therefore no sign that it's stable. In the other limit, if its carbon can also become graphite with no barrier, which may be too easy, the precursor alone first goes on depositing at 175 °C in rev-vdW-DF2. Such swings need the model's uniform layer, and may not be real. In rev-vdW-DF2 at 200 to 225 and 350 to 375 °C a dose converts or removes nearly all of the main solid in the one layer within reach, so with a deeper reach it might go on. Near or below the simulated amounts of Ni* and N*, DFT's layers rebuild the face or react, so their saturation is unsure, and a real face may go on reacting.", "r²SCAN+rVV10": 0.0, "optB88-vdW": 0.0, "RPBE": 0.0}, {"member": "Ni(PF3)4", "r²SCAN+rVV10": 0.0, "optB88-vdW": 0.0, "RPBE": 0.0}, {"member": "Ni(acac)2", "note": "As the precursor lands, a ligand already lets go of much of its hold on the metal, so its binding includes that, and its first barriers aren't those of the whole molecule. Whether a search finds such a form is partly chance, and can make similar precursors' binding differ by over 2 eV. The precursor's carbon has no sink in the model's main runs, so any that stays shuts the face, and limits the growth by assumption. A lack of deposition by the precursor alone, or a window's upper end, is therefore no sign that it's stable. In the other limit, if its carbon can also become graphite with no barrier, which may be too easy, the precursor alone still stops up to 650 °C in rev-vdW-DF2. Other residues, or fragments that don't reach bare C, can still shut the face, so that is no sign of stability either. Near or below the simulated amounts of O*, DFT's layers rebuild the face or react, so their saturation is unsure, and a real face may go on reacting.", "r²SCAN+rVV10": 0.0, "optB88-vdW": 0.0, "RPBE": 0.0}, {"member": "Ni(dmap)2", "note": "At 450 °C in RPBE the deposit's ratio of Si to Ni is over an eighth off 1, so some or all of it is another silicide or the metal, though it counts as NiSi. Any metal from the precursor by itself grows at this compound face's rates, though it would soon cover the face, so such growth may be false. As the precursor lands, a ligand already lets go of much of its hold on the metal, so its binding includes that, and its first barriers aren't those of the whole molecule. Whether a search finds such a form is partly chance, and can make similar precursors' binding differ by over 2 eV. The precursor's carbon has no sink in the model's main runs, so any that stays shuts the face, and limits the growth by assumption. A lack of deposition by the precursor alone, or a window's upper end, is therefore no sign that it's stable. In the other limit, if its carbon can also become graphite with no barrier, which may be too easy, the precursor alone first goes on depositing at 200 °C in rev-vdW-DF2. Growth counts as self-limited at 175 °C in optB88-vdW, though it's unlimited at a lower temperature. Only thresholds tell the two apart, so it may still rise in step with the dose. At 50 °C in r²SCAN+rVV10 the cycles don't settle, but swing, and their mean is given. Such swings need the model's uniform layer, and may not be real. In rev-vdW-DF2 at 50 to 350 °C a dose converts or removes nearly all of the main solid in the one layer within reach, so with a deeper reach it might go on. Near or below the simulated amounts of Ni* and O*, DFT's layers rebuild the face or react, so their saturation is unsure, and a real face may go on reacting.", "r²SCAN+rVV10": 0.0, "optB88-vdW": 0.0, "RPBE": 0.0}, {"member": "Ni(iPr-amd)2", "note": "Any metal from the precursor by itself grows at this compound face's rates, though it would soon cover the face, so such growth may be false. As the precursor lands, a ligand already lets go of much of its hold on the metal, so its binding includes that, and its first barriers aren't those of the whole molecule. Whether a search finds such a form is partly chance, and can make similar precursors' binding differ by over 2 eV. The precursor's carbon has no sink in the model's main runs, so any that stays shuts the face, and limits the growth by assumption. A lack of deposition by the precursor alone, or a window's upper end, is therefore no sign that it's stable. In the other limit, if its carbon can also become graphite with no barrier, which may be too easy, the precursor alone still stops up to 650 °C in rev-vdW-DF2. Other residues, or fragments that don't reach bare C, can still shut the face, so that is no sign of stability either. Near or below the simulated amounts of N*, DFT's layers rebuild the face or react, so their saturation is unsure, and a real face may go on reacting.", "r²SCAN+rVV10": 0.0, "optB88-vdW": 0.0, "RPBE": 0.0}, {"member": "Ni(iPr-dad)2", "note": "Any metal from the precursor by itself grows at this compound face's rates, though it would soon cover the face, so such growth may be false. The precursor's carbon has no sink in the model's main runs, so any that stays shuts the face, and limits the growth by assumption. A lack of deposition by the precursor alone, or a window's upper end, is therefore no sign that it's stable. In the other limit, if its carbon can also become graphite with no barrier, which may be too easy, the precursor alone first goes on depositing at 625 °C in rev-vdW-DF2. Growth counts as self-limited at 225 °C in RPBE, though it's unlimited at a lower temperature. Only thresholds tell the two apart, so it may still rise in step with the dose. Near or below the simulated amounts of N*, DFT's layers rebuild the face or react, so their saturation is unsure, and a real face may go on reacting.", "r²SCAN+rVV10": 0.0, "optB88-vdW": 0.0, "RPBE": 0.0}, {"member": "Ni(tmeda)Cl2", "note": "At 75 and 200 to 225 °C in r²SCAN+rVV10; 75 °C in optB88-vdW the deposit's ratio of Si to Ni is over an eighth off 1, so some or all of it is another silicide or the metal, though it counts as NiSi. Any metal from the precursor by itself grows at this compound face's rates, though it would soon cover the face, so such growth may be false. The precursor's carbon has no sink in the model's main runs, so any that stays shuts the face, and limits the growth by assumption. A lack of deposition by the precursor alone, or a window's upper end, is therefore no sign that it's stable. Each functional takes free Ni(tmeda)Cl2 at its own lowest spin, with 0 unpaired electrons in rev-vdW-DF2, but 2 in r²SCAN+rVV10 and 2 in RPBE. On the face they all began from rev-vdW-DF2's spin, so one that favours another may bind it too weakly, by up to several tenths of an eV. Such swings need the model's uniform layer, and may not be real. In rev-vdW-DF2 at 50 to 400 °C a dose converts or removes nearly all of the main solid in the one layer within reach, so with a deeper reach it might go on. Near or below the simulated amounts of Ni*, DFT's layers rebuild the face or react, so their saturation is unsure, and a real face may go on reacting."}, {"member": "NiCl2", "note": "At 75 °C in r²SCAN+rVV10; 75 °C in optB88-vdW the deposit's ratio of Si to Ni is over an eighth off 1, so some or all of it is another silicide or the metal, though it counts as NiSi. For this halide the functionals may err downhill. rev-vdW-DF2's enthalpy of NiCl2(g) → Ni(s) + Cl2(g) at 25 °C is 0.29 eV, 63% under CCSD(T)'s 0.78 (which uses the metal's measured sublimation), and optB88-vdW's is near it. So their growth, above all by the precursor alone, may be false or begin too cold. Any metal from the precursor by itself grows at this compound face's rates, though it would soon cover the face, so such growth may be false. In rev-vdW-DF2 NiCl2's dose is over 10,000 times its vapour pressure at 50 to 275 °C, so it would probably just condense there. The model doesn't let it, so any growth there may be false. In rev-vdW-DF2 at 50 to 400 °C a dose converts or removes nearly all of the main solid in the one layer within reach, so with a deeper reach it might go on. Near or below the simulated amounts of Ni*, DFT's layers rebuild the face or react, so their saturation is unsure, and a real face may go on reacting.", "RPBE": 325.0}, {"member": "NiCp(NO)", "note": "Any metal from the precursor by itself grows at this compound face's rates, though it would soon cover the face, so such growth may be false. The precursor's carbon has no sink in the model's main runs, so any that stays shuts the face, and limits the growth by assumption. A lack of deposition by the precursor alone, or a window's upper end, is therefore no sign that it's stable. In the other limit, if its carbon can also become graphite with no barrier, which may be too easy, the precursor alone still stops up to 650 °C in rev-vdW-DF2. Other residues, or fragments that don't reach bare C, can still shut the face, so that is no sign of stability either.", "r²SCAN+rVV10": 0.0, "optB88-vdW": 0.0, "RPBE": 0.0}, {"member": "NiCp2", "note": "Any metal from the precursor by itself grows at this compound face's rates, though it would soon cover the face, so such growth may be false. The precursor's carbon has no sink in the model's main runs, so any that stays shuts the face, and limits the growth by assumption. A lack of deposition by the precursor alone, or a window's upper end, is therefore no sign that it's stable. In the other limit, if its carbon can also become graphite with no barrier, which may be too easy, the precursor alone first goes on depositing at 375 °C in rev-vdW-DF2. Growth counts as self-limited at 625 to 650 °C in rev-vdW-DF2; 475 and 600 to 650 °C in optB88-vdW, though it's unlimited at a lower temperature. Only thresholds tell the two apart, so it may still rise in step with the dose. ", "r²SCAN+rVV10": 0.0, "optB88-vdW": 0.0, "RPBE": 0.0}]}]}